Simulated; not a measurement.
{"material": "I4₁/amd WB(001) on P4₂/mnm PbO₂(110)", "family": "metals on semiconductors and insulators", "design": {"substrate": "PbO2", "film": "WB", "fit": 1}, "method": "Our DFT code. r²SCAN+rVV10 with PAW at 480 eV and a dipole correction, on two stoichiometric slabs that meet at one interface, in vacuum. A metal's slab is about 12 Å thick, and another's about 18 to 22 Å, or less in the densest crystals. The learned potential PET-MAD, with D3, thins the strained film, relaxes each slab's far face, and searches the placings of a few stored endings. It moves a magnetic metal, and some other magnets, only as a whole, and those thin as a usual metal does. For up to three pairs of endings, DFT then relaxes up to 6 Å on each side of the interface, with the rest of the film rigid, and the same atoms of each slab alone. The values are those of the pair with the highest work of separation less the cost of its two cuts, which is the potential's less what the bare slabs gain in DFT. Band edges are the unstrained bulk crystals' in HSE06, plus spin–orbit shifts from r²SCAN in VASP where an element is as heavy as Cu (in a magnet, only with Se, Br, Te or I). They are lined up by the atoms' potentials in each slab's middle, and followed to the interface along any field there. Where a metal's carriers enter r²SCAN's own bands, they are read just behind the relaxed atoms. The crystals were relaxed once beforehand in VASP's r²SCAN+rVV10, and PET-MAD ranked their faces.", "check_against_measurements": {"summary": "The barriers were compared with published measurements on 249 pairs, whatever face was measured and with a pair's two barriers related by its measured gap, and were 0.45 eV off for electrons and 0.53 for holes (root mean square), with the largest misses on wide gaps. Their differences between two substrates under one metal beat predicting none, though for electrons only narrowly without the gaps of over 5 eV, but those between two metals on one substrate didn't: they were 0.44 eV off against 0.38, though 70% of those measured at 0.2 eV or more had the right sign. The works were compared with those of 62 pairs, mostly from liquid drops on ceramics or glass and then raised by 28% (the median by which the solid metals' calculated surface energies exceed their liquids' measured surface tensions), and were 0.76 J/m² too high on average, most of all on nitrides, SiC and diamond, and their differences were worse than predicting none (1.04 against 0.54 J/m²). The dipole is unchecked. Where two metals' barriers were calculated to differ by 0.65 eV or more, the measured difference was typically a third of that, so a ranking of metals is the calculation's, and may not hold in real contacts. The 25 electron barriers that were calculated at 0.6 eV or less, with 1.5 eV or more for holes, were 0.5 eV too low on average. About a fifth of the library was added after this comparison: most of its magnets, ordered alloys and semimetals, every crystal of over 24 atoms, and those with Pr, Nd or a noble gas. Eleven electron barriers with those metals, seven of them Cr's, were then 0.77 eV off, or 0.43 without Cr on BN, which was 2.2 eV too low. Three more were stopped unfinished.", "properties": {"electron barrier": {"bar": "missed, with an error in a change of substrate of 0.63 eV, against a bar of 0.40 and 1.31 for predicting no change", "least_change_taken_as_resolved": "0.65 eV"}, "hole barrier": {"bar": "missed, with an error in a change of substrate of 0.80 eV, against a bar of 0.40 and 1.71 for predicting no change", "least_change_taken_as_resolved": "0.8 eV"}}, "failed": {"a barrier's change between two metals on one substrate": "an error of 0.44 eV, against a bar of 0.40 and 0.38 for predicting no change", "work of separation": "an error in a change of 1.04 J/m², against a bar of 0.45 and 0.54 for predicting no change"}}, "known_limit": "Against measurements of liquid metals on crystals with a gap, this method's works of separation did worse than predicting no change. They are those of ideal, clean faces, and can be many times the measured ones, above all on diamond, SiC and nitrides.", "no_result": "PbO₂ has no gap in HSE06 with spin–orbit coupling.", "run_times": ["r²SCAN+rVV10 potentials and edges of a bulk crystal in our DFT code (6 atoms): 19 s on 16 vCPUs (Intel Xeon).", "HSE06 band edges of a bulk crystal in our DFT code (6 atoms): 9 s on 16 vCPUs (AMD EPYC).", "structure search with the learned potential PET-MAD and D3 (144 atoms): 535 s on 16 vCPUs (AMD EPYC)."]}